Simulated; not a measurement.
{"capacitor": "A film of polar (Pca2₁) Hf₀.₅Zr₀.₅O₂ (111), 6 cation planes thick, at the polar bulk's lattice, between Ru(0001) electrodes, polarised upwards, with one O vacancy in the outermost layer at the bottom face", "model": "It's a periodic stack at 0 K, which starts as one domain with abrupt, coherent interfaces, though the search may move their outermost anions. One slab of the electrode joins the film's top to the next image's bottom, which shorts the capacitor. The cell's area is 45.3 Å², each plane has 4 of the film's cations, and the electrodes are strained onto it. The alloy is one ordered arrangement, with the same composition in every layer, so its gap can differ from a random alloy's. Unless a change is named, the film starts stoichiometric, with each face ending in a whole plane of O, one for each outermost cation. Its polar axis is at about 55° to its normal. Polarisation is counted from the cubic fluorite's, with every O kept between its two planes of cations.", "method": "Plane-wave PAW DFT in VASP 6.6.1 at 520 eV, with 4 irreducible k-points, Gaussian smearing of 0.15 eV and no spin. For each face the learned potential PET-MAD proposed structures, from a basin-hopping search of the registry and the outermost atoms' places, at one orientation of the electrode. Where it found several low ones, they were ranked by three DFT steps each, in a film of 4 cation planes whose middle was held as in the bulk. The whole stack's atoms and its third cell vector were then relaxed in r²SCAN+rVV10, with PET-MAD proposing the steps. Every other method is a single point on that structure. In that relaxed stack PET-MAD tried 8 anions to take. After three DFT steps its best starts had 0.00 eV, 0.02 eV, 0.00 eV (from the unrelaxed site), 0.00 eV, 0.00 eV, 1.16 eV (from the unrelaxed site) and 0.00 eV over the one that was relaxed in r²SCAN+rVV10, as a neutral cell. The defect repeats every 45 Å² (2.2×10¹⁴ cm⁻²), with its nearest image 7.1 Å away. A defect can trade electrons with the electrodes, and a charged one is then a sheet of charge, which can cost more than a dilute one would. The O goes to O₂ at 0 K, with no zero-point energy or correction of the molecule's binding. Where atoms took each other's sites, the defect is given where it ended. The emptied site is carried with the cation planes beside it. The bands' shifts are those of the electrostatic potential at the cations. A barrier is the distance from the Fermi level to the film's band edge, extrapolated to its outermost cations along the straight line of the electrostatic potential at its middle's atoms, whose slope is the field. In a polar (001) fluorite that line is fitted with a tail from each face, which falls to 31% a plane, so its field is the one that the middle would have without the faces' distortions. r²SCAN+rVV10's edges are those of a crystal that repeats the film's middle, on a Γ-centred mesh and without spin–orbit coupling. A layer's offset is null where it lacks a fifth or more of the bulk's anions. The outermost layer has the O on both sides of the outermost cations.", "known_errors": "These energies have no measured values to be checked against. Faces of nearly the same energy can have very different barriers, and the search can miss a lower one. Between HfO₂, Hf₀.₅Zr₀.₅O₂ and ZrO₂ on one electrode, beyond the usual shift between those films, 30% of the barriers differed by over 0.25 eV (14% of their mean), and the worst by 2.5 eV, which can reverse the change on switching. So such a difference may come from the face that was found, and not from the film or electrode.", "numerical_checks": "The relaxation took 4 DFT points, and left a largest force of 0.020 eV/Å. A single point with spin ended with no moment over 0.05 µB.", "the_film's_bulk": {"lattice": "stress-free", "atoms_in_its_cell": 12, "that_cell's_r²SCAN+rVV10_edges_A": [5.245, 5.035, 5.057], "angles_deg": [90.0, 90.0, 90.0], "gaps_eV": {"r²SCAN+rVV10": 4.59, "PBEsol": 4.03, "LDA": 3.97, "RPBE": 4.14, "TASK": 5.33, "HSE06": 5.75}, "the_polar_phase's_r²SCAN+rVV10_polarisation_across_the_film_uC_per_cm2": 31.9, "its_PBEsol_optical_permittivity": 5.31}, "the_electrodes": {"crystal": "hcp Ru", "face": "Ru(0001)", "r²SCAN+rVV10_bulk_a_b_c_A": [2.699, 2.699, 4.255], "principal_strains_to_fit_the_film_percent": [2.6, -0.1], "atomic_planes": 6, "atoms_in_its_first_plane": {"Ru": 7}}, "energy_to_make_it_eV": {"r²SCAN+rVV10": 3.84, "PBEsol": 3.5, "LDA": 3.91, "RPBE": 3.14, "the_methods_agree_in_sign": "yes", "PBEsol_on_a_finer_k-mesh": 3.49}, "without_the_defect": {"outcome": "It stays polar, with 109% of the bulk's polarisation across its middle.", "r²SCAN+rVV10_barriers_at_the_bottom_and_top_eV": {"for_electrons": [1.82, 2.02], "for_holes": [2.77, 2.56]}, "r²SCAN+rVV10_upward_field_MV_per_cm": 1.4}, "r²SCAN+rVV10_surroundings": {"the_emptied_site": {"height_above_the_bottom_cation_plane_A": -0.98, "its_nearest_atoms_before_A": "Ru 1.98; Hf 2.04; Zr 2.05; O 2.48; O 2.57; O 2.63; O 2.77; O 2.88", "and_after_A": "Ru 1.75; Hf 2.05; Zr 2.13; O 2.26; O 2.49; O 2.55; O 2.84; O 2.94"}, "electrons_that_the_electrode's_own_atoms_gain_at_the_bottom_and_top_by_Bader": [0.86, 0.02], "cation_planes_from_the_bottom": {"height_A": [0.0, 2.96, 5.91, 8.86, 11.81, 14.74], "cations'_offset_above_their_layer's_anions_A": [0.15, 0.18, 0.19, 0.19, 0.18, 0.23], "that_offset_in_the_bulk_A": [0.17, 0.17, 0.17, 0.17, 0.17, 0.17], "states_at_the_Fermi_level_per_eV_and_cation": [0.12, 0.0066, 0.00031, 0.00039, 0.0068, 0.14], "cations'_mean_Bader_charge_e": [2.5, 2.67, 2.67, 2.67, 2.67, 2.52], "that_offset_without_the_defect_A": [0.16, 0.19, 0.18, 0.18, 0.18, 0.23], "the_defect's_shift_of_the_bands_against_the_Fermi_level_eV": [-0.02, -0.13, -0.08, -0.05, -0.03, -0.01]}}, "r²SCAN+rVV10_structure": {"formula": "O47Hf12Zr12Ru42", "cell_A": [[-3.486, 6.227, 0.0], [-7.27, 0.0, 0.0], [1.675, 1.361, 30.695]], "only_these_atoms_are_printed": "those within 4.5 Å of the defect", "the_emptied_site_x_y_z_A": [-7.81, 4.4, -0.98], "atoms_x_y_z_A": "Ru -4.85 0.01 -4.79; Ru -6.32 4.46 -4.77; Ru -8.94 3.57 -4.74; Ru -5.86 2.98 -2.80; Ru -3.79 1.16 -2.78; Ru -6.29 0.39 -2.74; Ru -1.15 2.03 -2.73; Ru -7.85 4.72 -2.70; Ru -3.24 3.87 -2.70; Ru -5.35 5.60 -2.67; O -1.12 1.53 -0.73; O -5.70 1.12 -0.63; O -3.35 4.13 -0.61; O -5.50 5.29 -0.34; Zr -3.80 0.03 -0.09; Hf -3.51 6.12 -0.09; Zr -5.21 3.14 -0.01; Hf -8.97 3.18 0.19; O -3.48 1.96 0.57; O -8.87 5.27 0.81; O -7.00 3.06 0.96; O -4.60 3.71 2.01; O -6.78 6.22 2.15; O -1.87 3.19 2.29; Zr -8.65 5.27 2.99"}, "run_times": ["r²SCAN+rVV10 relaxation of the film's bulk crystal in VASP (12 atoms): 830 s on 32 vCPUs (AMD EPYC).", "r²SCAN+rVV10, PBEsol, LDA, RPBE, TASK band edges of the film's bulk crystal in VASP (12 atoms): 117 s on 32 vCPUs (AMD EPYC).", "HSE06 band edges of the film's bulk crystal in VASP (12 atoms): 3,415 s on 32 vCPUs (AMD EPYC).", "r²SCAN+rVV10 Berry phases and PBEsol optical permittivity of the film's bulk crystal in VASP (12 atoms): 938 s on 32 vCPUs (AMD EPYC).", "r²SCAN+rVV10 relaxation of an electrode's bulk crystal in VASP (2 atoms): 217 s on 16 vCPUs (AMD EPYC).", "r²SCAN+rVV10 relaxation and single points of a molecule in VASP (2 atoms): 313 s on 16 vCPUs (AMD EPYC).", "search for an interface's structure with the learned potential PET-MAD, 2 runs (78 atoms): 348 to 415 s each on 32 vCPUs (AMD EPYC).", "first relaxation of a capacitor with the learned potential PET-MAD, 5 runs (90 to 114 atoms): 17 to 27 s each on 8 vCPUs (AMD EPYC, Intel Xeon).", "r²SCAN+rVV10 relaxation of a capacitor in VASP, with steps from PET-MAD, 12 runs (90 to 114 atoms): 1,007 to 3,601 s each on 32 vCPUs (AMD EPYC, Intel Xeon).", "search for a defect's site with the learned potential PET-MAD, 3 runs (114 atoms): 106 to 119 s each on 32 vCPUs (AMD EPYC, Intel Xeon).", "r²SCAN+rVV10 single point of a capacitor in VASP, with Bader charges by critic2, 2 runs (113 to 114 atoms): 701 to 784 s each on 32 vCPUs (AMD EPYC, Intel Xeon).", "PBEsol, LDA, RPBE single points of a capacitor in VASP, 2 runs (113 to 114 atoms): 815 to 1,135 s each on 32 vCPUs (AMD EPYC, Intel Xeon).", "PBEsol single point of a capacitor in VASP, 2 runs (113 to 114 atoms): 872 to 1,480 s each on 32 vCPUs (AMD EPYC, Intel Xeon).", "r²SCAN+rVV10 single point of a capacitor with spin in VASP, 2 runs (113 to 114 atoms): 1,820 to 3,001 s each on 32 vCPUs (AMD EPYC, Intel Xeon).", "TASK single point of a capacitor in VASP (114 atoms): 727 s on 32 vCPUs (Intel Xeon).", "r²SCAN+rVV10 band edges and Berry phase of a crystal that repeats the film's middle in VASP (12 atoms): 73 s on 32 vCPUs (AMD EPYC)."]}